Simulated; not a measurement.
{"what": "One F atom of 25 eV hits bare monoclinic HfO₂(-111), along the normal, as an ion from a plasma would", "aimed_at": "a point 0.1 Å from the highest Hf atom", "series": "Other records change one of the energy, the projectile, the angle, the aim and the surface.", "method": "Born–Oppenheimer dynamics on r²SCAN forces from plane-wave PAW DFT in VASP, at a cutoff of 400 eV, with the PAW files O_GW_new, Hf_sv_GW and F_GW_new, the Γ point, Gaussian smearing of 0.08 eV and no dipole correction. Our script moved the atoms by velocity Verlet, with a varying time step. The slab was relaxed in r²SCAN, to forces of 0.03 eV/Å, and starts at rest, with no thermal or zero-point motion. The F arrives as a neutral atom with 25 eV far from the surface, and stands for an ion that has been neutralised on its way in. It starts spin-polarised, and the total spin is free to change. The atoms at the slab's back are on weak springs, with friction and a mass of at least 16 daltons, so that they take up the shock as a deep solid would. Atoms over 4.6 Å to the side of the first contact have a weaker friction, which takes up what would have spread sideways, unless the projectile has touched them or they're off their sites. Spin-polarised states are tried as atoms come loose. They're also tried every 70 steps while a bond is broken. From 144 fs on, up to 32 more trials come every four steps while a recoil of B, C, N, O, S, Se, Mo or W that has been torn from its bonds has no moment, or has come back with a high spin (when a lower one is tried), and up to 20 of them every ten steps while a bond is broken and there's no spin. A torn recoil counts as loose. If a trial's state is lower, and the atom or group that gains the moment is loose, that gets the difference back as motion, having been pulled back by too high a state. Otherwise the difference is lost. Whatever comes clear of the slab is taken out of the cell, and its energy is corrected for the rest of its way by calculating it and the slab apart. The run ends 60 fs after the last atom had 1 eV or was on its way out, or at a limit of time or steps. It goes on for up to 510 fs after the hardest collision while a halogen, or a projectile heavier than He, is driven in and most of the energy is potential, since it may then rebound. This one first stopped at 144 fs, and was continued in case a displaced atom had been slow only at its turning point. If a bond has changed, an atom other than H is over 2 Å from its place, or the slab has gained or lost an atom, it's then relaxed with its back held, which is a sudden quench.", "surface": "The slab was cut from the bulk crystal, with 3 trilayers, of which the lowest is held. Its back is bare and relaxed. For this impact it was thickened by 3.2 Å of its crystal. The cell is Hf₄₈O₉₆, over 131 Å², and 12.0 Å thick. Here only 27 atoms count as its back, and the rest are free.", "known_errors": "This is one trajectory, and no yield or mean. The first collision changes smoothly with the aim and the energy, but what leaves and what damage stays can change wholly with a shift of a few tenths of an Å, as a real surface's vibrations would bring. The surface is undamaged, where one under a plasma is soon disordered. The electrons stay in their ground state, so an ion's neutralisation energy and any heating of the electrons are left out. Along the part of its path that lies no more than 1 Å outside the slab, Lindhard and Scharff's formula puts the projectile's loss to them at 0.8 eV (3% of its energy), which is only a rough guide for so slow an atom, and ignores the slab's gap, which should lessen it. The usual cells' sizes and frictions were tested with the learned potential NEP89 and a ZBL repulsion, on 780 impacts of Ar at 25 to 75 eV on 13 surfaces, against cells of about 800 to 1,500 atoms, which for the amorphous ones were wider but no deeper. The projectile's fate was the same in 97%, and the energy that it kept differed by a mean 0.4% of the impact's. Where either cell lost an atom off its top, both lost as many in about 70%. The counts of broken bonds differed by 28% of their mean. This sort of impact hasn't been checked against measurements.", "doubts": ["Some of these results are doubtful; see the notes after them."], "depths": "Depths count down from the host's top, which is the highest atom of its own elements in the slab at rest, outside any loose molecule, and are negative above that. Bonds are judged by distance.", "first_atoms_near_the_line_of_flight_in_r²SCAN": [{"atom": "O", "depth_Å": 0.0, "off_the_line_by_Å": 1.69, "bonded_to": "2 Hf", "its_shortest_bond_Å": 1.97, "Bader_charge_e": -1.19}, {"atom": "Hf", "depth_Å": 0.9, "off_the_line_by_Å": 0.1, "bonded_to": "6 O", "its_shortest_bond_Å": 1.97, "Bader_charge_e": 2.62}, {"atom": "O", "depth_Å": 2.5, "off_the_line_by_Å": 1.15, "bonded_to": "3 Hf", "its_shortest_bond_Å": 2.0, "Bader_charge_e": -1.28}, {"atom": "O", "depth_Å": 2.18, "off_the_line_by_Å": 1.94, "bonded_to": "4 Hf", "its_shortest_bond_Å": 2.11, "Bader_charge_e": -1.36}], "outcome_in_r²SCAN": "The F is reflected, and keeps 14.72 eV (58.9% of its energy). Nothing else leaves within 530 fs. No bond is left broken or new.", "the_trajectory_in_r²SCAN": {"fs": 530, "steps": 231, "the_projectile's_greatest_depth_Å": -0.31, "its_closest_approaches_Å": {"Hf": 1.23, "O": 1.77}, "what_came_clear": [{"what": "F", "through": "the top", "clear_after_fs": 40, "kinetic_energy_far_away_eV": 14.72, "degrees_from_the_normal": 9, "turned_by_degrees": 171, "cost_of_the_rest_of_its_way_when_taken_out_eV": 0.45}], "greatest_kinetic_energy_of_one_of_the_slab's_atoms_eV": {"O": {"in_the_trajectory": 0.91, "from_a_head-on_collision_of_two_free_atoms": 24.82}, "Hf": {"in_the_trajectory": 8.09, "from_a_head-on_collision_of_two_free_atoms": 8.69}}, "where_the_energy_is_at_the_end_eV": {"the_motion_of_all_that_left": 14.72, "the_motion_of_all_that_stayed": 3.47, "potential_energy": 3.03, "taken_up_by_friction": 4.55, "lost_by_the_total's_error": -0.77}, "some_steps": {"columns": ["fs", "the projectile's depth, Å", "its kinetic energy, eV", "its nearest atom, Å", "the slab's kinetic energy, eV", "the potential energy, eV"], "rows": [[0.6, -3.06, 25.18, "O 3.50", 0.0, -0.18], [4.5, -2.43, 25.36, "O 2.96", 0.0, -0.34], [8.4, -1.8, 25.87, "O 2.47", 0.01, -0.85], [12.3, -1.17, 26.61, "O 2.05", 0.04, -1.62], [16.2, -0.55, 18.19, "Hf 1.45", 0.23, 6.53], [19.2, -0.31, 0.09, "Hf 1.23", 3.02, 22.18], [23.9, -0.72, 16.64, "Hf 1.77", 9.2, -0.77], [28.7, -1.35, 16.42, "O 2.34", 8.39, 0.31], [33.6, -1.97, 15.51, "O 2.74", 7.46, 2.15], [38.7, -2.59, 15.2, "O 3.18", 6.89, 3.03], [80.8, null, null, null, 3.53, 6.83], [499.6, null, null, null, 3.67, 3.18]]}}, "the_hardest_collision": {"about": "The step with the greatest force on the projectile, before anything had left. Its potential energy counts from the slab at rest and the projectile far away, and is a single point in each method on r²SCAN's structures.", "fs": 19.2, "depth_Å": -0.31, "nearest_atom": "Hf", "distance_Å": 1.23, "r²SCAN_force_eV_per_Å": 117.0, "the_projectile's_kinetic_energy_eV": 0.09, "potential_energy_eV": {"r²SCAN": 22.18, "r²SCAN+rVV10": 22.09, "PBEsol": 21.45, "RPBE": 22.94}, "the_methods'_spread": "1.49 eV, which is 6% of the impact's energy"}, "starting_structure": {"about": "36 atoms at and beneath the first contact, relaxed in r²SCAN. All places are in Cartesian Å, with x and y from the aim, and z from the host's top. The line of flight crosses x = y = 0 at z = -0.90.", "cell": [[11.87, 0.0, 0.0], [-4.945, 11.033, 0.0], [0.0, 0.0, 26.0]], "r²SCAN_gap_on_these_k-points_eV": 4.42, "atoms": ["O 1.43 -0.90 0.00", "O -4.18 2.77 0.00", "O -1.24 1.86 -0.44", "O 4.37 -1.82 -0.44", "O -1.31 -1.90 -0.56", "O 4.96 1.78 -0.56", "Hf -0.09 -0.03 -0.90", "O 1.19 1.65 -0.96", "O 1.32 -3.39 -1.17", "O -4.29 0.29 -1.17", "O 1.98 3.97 -1.17", "Hf -0.04 3.39 -1.18", "Hf -0.70 -3.96 -1.18", "Hf 2.52 -1.72 -1.43", "Hf -3.09 1.96 -1.43", "Hf -3.16 -1.50 -1.48", "Hf 3.10 2.18 -1.48", "O 3.52 0.17 -1.97", "O -2.08 3.85 -1.97", "O -2.74 -3.51 -1.97", "O -1.94 0.07 -2.18", "O 3.67 -3.60 -2.18", "O 0.83 -0.79 -2.50", "O 0.01 3.03 -3.14", "O -0.65 -4.32 -3.14", "O 2.71 2.11 -3.54", "O -3.55 -1.57 -3.54", "O 2.85 -1.68 -3.76", "O -2.75 2.00 -3.76", "Hf 3.87 0.24 -4.08", "O -1.13 -1.82 -4.22", "Hf -2.24 0.02 -4.30", "Hf 0.82 -1.23 -4.49", "O -0.31 0.59 -4.62", "Hf 0.96 2.17 -4.77", "O 2.11 0.34 -5.28"]}, "notes_on_the_results": {"doubts": ["The total energy rose by up to 0.77 eV (3% of the impact's energy)."]}, "run_times": ["r²SCAN relaxation in VASP (144 atoms): 2,528 s on 32 vCPUs (Intel Xeon).", "single points of a free atom or molecule in VASP, in several spin states (r²SCAN) (1 atoms): 80 s on 16 vCPUs (AMD EPYC).", "a leg of a r²SCAN trajectory in VASP, 10 runs (145 atoms): 3,167 to 10,175 s each on 32 vCPUs (AMD EPYC, Intel Xeon).", "r²SCAN relaxation in VASP, after an impact (144 atoms): 2,670 s on 32 vCPUs (AMD EPYC).", "single points in VASP (r²SCAN, r²SCAN+rVV10, PBEsol, RPBE), 2 runs (144 to 145 atoms): 798 to 1,571 s each on 32 vCPUs (AMD EPYC, Intel Xeon).", "single points of a free atom or molecule in VASP, in several spin states (r²SCAN, r²SCAN+rVV10, PBEsol, RPBE) (1 atoms): 267 s on 16 vCPUs (AMD EPYC).", "r²SCAN single point in VASP, with Bader's charges by critic2 (144 atoms): 340 s on 32 vCPUs (Intel Xeon)."]}